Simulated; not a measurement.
{"formula": "V2Ru3Pd3", "space_group": "Pmmm", "property": "orbital make-up of the electronic states", "method": {"name": "r²SCAN, with Löwdin's projections of the states", "program": "our DFT code", "known_error": "In our tests on 61 crystals, our DFT code and VASP agreed within 0.05 eV on a centre and 1 point on a share nine times in ten, but another choice of orbitals often changes a share by 10 to 60% of itself, and typically moves a centre by 0.1 eV, or by 0.3 for an early metal's d and 0.7 for a metal's p."}, "notes": ["Our DFT code projects the states on free atoms' orbitals, made orthogonal by Löwdin's method, and our own script averages over energy, so counts and shares are approximate.", "A shell's centre is the mean energy of the middle 80% of its filled states, over all its element's atoms, and its marks are the means around their 10% and 90% points. Its count includes its share of the bonds, so a formally empty shell has one too.", "Energies are from the Fermi level, and states are counted down to −12 eV, or −17 for V 3d. A shell may have gaps between its marks, so its centre is a mean and needn't be a level. Weight in a distant band can pull a mark far out, and the centre too.", "Densities of states are of both spins, and are converged to about 5%, except beside narrow peaks and in dips. Those at the Fermi level are averaged over about 0.1 eV, so beside a steep edge they take in its tail.", "The rest of the states lies in shells that aren't named, such as most elements' outer s, or in no orbital, as between the atoms. Most metals' empty p shells aren't projected on, so their neighbours' counts and shares take in part of that weight."], "structure": {"cell": {"a": 3.798, "b": 3.904, "c": 7.428}, "sites": [["V", "2q", 0, 0, 0.2416], ["Ru", "1b", 0.5, 0, 0], ["Ru", "1d", 0.5, 0, 0.5], ["Ru", "1e", 0, 0.5, 0], ["Pd", "1g", 0, 0.5, 0.5], ["Pd", "2t", 0.5, 0.5, 0.2496]], "relaxed_in": "r²SCAN", "starting_structure": "a guess, made by putting other elements into a known structure and scaling its cell"}, "values": {"filled_shells": {"V 3d": {"electrons_per_atom": 3.8, "centre_eV": -2.25, "lower_mark_eV": -5.1, "upper_mark_eV": -0.5}, "Ru 4d": {"electrons_per_atom": 7.3, "centre_eV": -2.72, "lower_mark_eV": -5.3, "upper_mark_eV": -0.7}, "Pd 4d": {"electrons_per_atom": 9.1, "centre_eV": -3.96, "lower_mark_eV": -5.6, "upper_mark_eV": -1.6}}, "states_at_the_fermi_level_per_eV_per_atom": 0.68, "mean_states_per_eV_per_atom_in_ranges_from_the_fermi_level": {"−1.5 to 0 eV": 1.02, "−0.3 to 0 eV": 0.78, "0 to 0.3 eV": 0.7, "0 to 1.5 eV": 1.26}, "shares_at_the_fermi_level_percent": {"Ru 4d": 44, "V 3d": 25, "Pd 4d": 21, "the rest": 10}, "states_at_the_fermi_level_per_eV_per_atom_of_its_element": {"V 3d": 0.69, "Ru 4d": 0.78, "Pd 4d": 0.38}}, "ground_state": {"method": "r²SCAN", "program": "our DFT code", "energy_above_hull_meV_per_atom": 113, "magnetic_order": "none"}, "notes_on_the_results": {"notes": ["Within 1.5 eV of the Fermi level the density of states, per eV and atom and averaged over about 0.1 eV, is highest (1.68) at +1.10 eV. Within 1.5 eV of the Fermi level it is lowest (0.68) at the Fermi level."]}, "run_times": {"this_property": ["Our DFT code, r²SCAN single point with density of states (8 atoms, 405 k-points, 2,601-point k-mesh for the density of states): 27 s on 16 vCPUs (AMD EPYC)."]}}